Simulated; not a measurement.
{"series": "A film of wurtzite AlN (0001), 8 cation planes thick, at the polar bulk's lattice, between two like electrodes, polarised upwards, with one N vacancy in the outermost layer at the top face", "what_changes": "both electrodes", "about": "These values are gathered from the members' own records, and the series may have further members that aren't given here. A pair of members is compared in the methods that have both. The methods disagree on it if two put it in opposite orders, each by more than any stated margin, and it's otherwise too close to tell if one is within that margin. Signs are counted likewise. A percentage is null where the mean size is within the margin. Agreement between methods doesn't show that they're right.", "quantities": [{"quantity": "the energy to make the defect, in eV, against half of N₂", "methods_and_checks": ["Each is a shorted, periodic stack at 0 K, relaxed in r²SCAN+rVV10 in VASP from one domain, with interfaces that the learned potential PET-MAD proposed. The other methods are single points on that structure. The electrodes are strained onto the film, by amounts and in cells that can differ between members. An alloy is one ordered arrangement. A stack with an electrode of pure Fe, Co or Ni has collinear spin, and any other has no spin, even if it's magnetic. A defect can trade electrons with the electrodes, and a charged one is then a sheet of charge, which can cost more than a dilute one would. These energies have no measured values to be checked against. Faces of nearly the same energy can have very different barriers, and the search can miss a lower one. Between HfO₂, Hf₀.₅Zr₀.₅O₂ and ZrO₂ on one electrode, beyond the usual shift between those films, 30% of the barriers differed by over 0.25 eV (14% of their mean), and the worst by 2.5 eV, which can reverse the change on switching. So such a difference may come from the face that was found, and not from the film or electrode."], "members": [{"member": "Al(111)", "note": "There is one in 58 Å², and the emptied site is 16.8 Å above the bottom cation plane. Its cell has 58 Å², with an electrode strained by up to 3%. It has doubts on a distorted electrode.", "r²SCAN+rVV10": 4.53, "PBEsol": 3.93, "LDA": 4.44, "RPBE": 3.36}, {"member": "CoAl(110)", "note": "There is one in 42 Å², and the emptied site is 16.8 Å above the bottom cation plane. Its cell has 42 Å², with an electrode strained by up to 5%. It has doubts on a distorted electrode and spin.", "r²SCAN+rVV10": 3.58, "PBEsol": 3.1, "LDA": 3.55, "RPBE": 2.44}, {"member": "IrAl(110)", "note": "There is one in 83 Å², and the emptied site is 16.7 Å above the bottom cation plane. Its cell has 83 Å², with an electrode strained by up to 6%. It has doubts on a distorted electrode and the k-mesh.", "r²SCAN+rVV10": 3.39, "PBEsol": 2.91, "LDA": 3.36, "RPBE": 2.42}, {"member": "MoSi₂(110)", "note": "There is one in 75 Å², and the emptied site is 16.9 Å above the bottom cation plane. Its cell has 75 Å², with an electrode strained by up to 3%. It has doubts on a distorted electrode.", "r²SCAN+rVV10": 3.81, "PBEsol": 3.2, "LDA": 3.73, "RPBE": 2.56}, {"member": "Ni-ended NiSi₂(001)", "note": "There is one in 75 Å², and the emptied site is 16.9 Å above the bottom cation plane. Its cell has 75 Å², with an electrode strained by up to 4%. It has doubts on a distorted electrode.", "r²SCAN+rVV10": 3.6, "PBEsol": 3.17, "LDA": 3.61, "RPBE": 2.58}, {"member": "O-ended IrO₂(101)", "note": "There is one in 50 Å², and the emptied site is 17.0 Å above the bottom cation plane. Its cell has 50 Å², with an electrode strained by up to 4%. It has doubts on a distorted electrode. ", "r²SCAN+rVV10": 3.84, "PBEsol": 3.19, "LDA": 3.65, "RPBE": 2.64}, {"member": "O-ended RuO₂(101)", "note": "There is one in 50 Å², and the emptied site is 16.6 Å above the bottom cation plane. Its cell has 50 Å², with an electrode strained by up to 4%. It has doubts on a distorted electrode. ", "r²SCAN+rVV10": 4.35, "PBEsol": 3.82, "LDA": 4.28, "RPBE": 3.27}, {"member": "RhAl(110)", "note": "There is one in 83 Å², and the emptied site is 16.7 Å above the bottom cation plane. Its cell has 83 Å², with an electrode strained by up to 6%. It has doubts on the k-mesh.", "r²SCAN+rVV10": 3.59, "PBEsol": 3.1, "LDA": 3.55, "RPBE": 2.58}, {"member": "RuAl(110)", "note": "There is one in 83 Å², and the emptied site is 17.0 Å above the bottom cation plane. Its cell has 83 Å², with an electrode strained by up to 6%. It has doubts on a distorted electrode.", "r²SCAN+rVV10": 3.11, "PBEsol": 2.74, "LDA": 3.19, "RPBE": 2.09}, {"member": "W(110)", "note": "There is one in 42 Å², and the emptied site is 16.8 Å above the bottom cation plane. Its cell has 42 Å², with an electrode strained by up to 2%.", "r²SCAN+rVV10": 3.95, "PBEsol": 3.43, "LDA": 3.88, "RPBE": 2.93}, {"member": "WSi₂(110)", "note": "There is one in 75 Å², and the emptied site is 16.8 Å above the bottom cation plane. Its cell has 75 Å², with an electrode strained by up to 3%. It has doubts on a distorted electrode.", "r²SCAN+rVV10": 3.66, "PBEsol": 3.12, "LDA": 3.64, "RPBE": 2.53}], "agreement": {"margin": 0.05, "all methods": {"on_each_member's_sign": {"agree": 11, "disagree": 0}, "on_each_pair's_order": {"agree": 42, "disagree": 1, "too_close_to_tell": 12}}, "PBEsol against r²SCAN+rVV10": {"on_each_member's_sign": {"agree": 11, "disagree": 0}, "on_each_pair's_order": {"agree": 46, "disagree": 0, "too_close_to_tell": 9}, "mean_difference": -0.518, "mean_absolute_difference_as_percent_of_the_mean_size": 13.8, "mean_absolute_difference_in_changes_between_members_as_percent_of_their_mean_size": 20.7}, "LDA against r²SCAN+rVV10": {"on_each_member's_sign": {"agree": 11, "disagree": 0}, "on_each_pair's_order": {"agree": 48, "disagree": 0, "too_close_to_tell": 7}, "mean_difference": -0.0482, "mean_absolute_difference_as_percent_of_the_mean_size": 1.7, "mean_absolute_difference_in_changes_between_members_as_percent_of_their_mean_size": 16.1}, "RPBE against r²SCAN+rVV10": {"on_each_member's_sign": {"agree": 11, "disagree": 0}, "on_each_pair's_order": {"agree": 45, "disagree": 0, "too_close_to_tell": 10}, "mean_difference": -1.09, "mean_absolute_difference_as_percent_of_the_mean_size": 29.0, "mean_absolute_difference_in_changes_between_members_as_percent_of_their_mean_size": 23.2}}}]}